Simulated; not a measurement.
{"film": "amorphous Ga–Zn oxide (Ga:Zn = 1:2)", "defect": "one added Cl", "series": "Added Cl atoms in amorphous Ga–Zn oxide (Ga:Zn = 1:2), from site to site", "method": "Plane-wave PAW DFT in our DFT code, at the one k-point (¼, ¼, ¼) and at the film's own fixed lattice. r²SCAN found the structures, with the middle of a smooth cutoff at 330 eV in the searches and then at 540 eV. HSE06, DD-PBE0 and HISS are single points at those structures, at 510 eV. DD-PBE0 has 1/ε∞ = 0.302 of exact exchange, by the film's calculated ε∞, and HISS is a double range-separated hybrid. An even number of electrons was relaxed without spin, and then tested for a lower magnetic state in r²SCAN, but not in the hybrids. \"HSE06, relaxed\" is no single point, but has each structure converged again in HSE06. At each charge DFT relaxed starting structures about the site. Where a first round of those gave a form of the wanted sort, with an even number of electrons, a learned potential proposed more. The lowest form of that sort was taken, which needn't be the lowest in the cell. Where hops were searched, it then settled, step by step, into any lower minimum that it reaches with its charge kept, either over less than 0.2 eV or, if that minimum is no hop away, by a way no higher than its lowest hop. The film wasn't annealed about it. Only the ion Cl⁻ was searched, between the film's atoms or in the place of an O that it pushes out. The first starts lay within about 3.5 Å of the chosen O, and were followed wherever they relaxed to. A hop moves the defect by over 1.5 Å, or changes which anions are bonded to each other. It keeps its charge all the way, and in r²SCAN has a barrier back of at least 0.15 eV. Ways on which the charge leaves for a band weren't aimed at, and don't count. A move of under 2.5 Å counts only if the ion both loses a metal and gains one. Changing places with an O was hardly searched. A hop may only cross the void that it's in, and leaving that can take several times as much, so the lowest doesn't show how mobile it is. A hop's barrier is r²SCAN's highest saddle over the start, with no zero-point energy or correction for images. Where it has several, those within 0.1 eV of that one were tested too, and some lower ones, as where its prefactor is large. Its rate adds the waiting time over any of them that lengthens the wait by a quarter or more in some method. An untested one may still be the slowest. A rate is along that one way, and counts no time in any minimum but the start. A hop's end may fall further. A single hop may be undone, so these aren't the activation energies of diffusion. Climbing-image nudged elastic bands (NEBs) ran towards the likeliest neighbouring minima. A saddle was sought at each hump, and any that converged was relaxed down both sides, until saddles, or NEBs with no hump, joined the two ends, or a few rounds had run. The lowest hops found are given, with each sort of end in turn. Rates are from harmonic transition-state theory with quantum modes and no thermal expansion, times Skodje and Truhlar's tunnelling factor for a parabolic barrier. A prefactor is one saddle's rate divided by exp(−barrier/kT), so it includes the zero-point energy, which the barrier leaves out. Every method's rate has r²SCAN's prefactor, in which any other mode within 15 cm⁻¹ of zero counts as 15. The modes are the whole cell's, at the lower cutoff. Structures and charges are r²SCAN's. A way that was still unjoined after a few rounds of NEBs was dropped, unless those put it under every joined hop, in which case more were run. In, Ga and Zn count as bonded to O, F or N within 2.65, 2.35 and 2.5 Å, and to Cl within 0.35 more. Two anions are bonded within 2.1 Å, or 2.3 with Cl. A metal's count of O leaves out an added O₂. Its bond to O is broken or made if it passes that length by 0.15 Å on both sides.", "film's_making": "The film is modelled by 7 cubic, periodic and stoichiometric cells of 156 atoms, with no surface and no hydrogen of their own. A learned potential cooled each from a melt, at 30 K/ps from 1,900 to 700 K, at no pressure. Most compositions were cooled more slowly, but those like this one then tend to crystallise. 1 more of this film's cells was dropped for beginning to crystallise. r²SCAN relaxed the cells to zero pressure, though a cube keeps a shear stress of about 1 GPa, and aged them: it put a vacancy (neutral, and +2) or a proton at each O, or a hydride beside each metal atom, relaxed, undid that and relaxed again, and kept any form that was over 0.04 eV lower with no O–O or metal–metal bond. A wider search can still find lower ones. A sputtered or ALD film isn't made so, and its structure may differ.", "known_errors": "At 14 sites of seven such defects in two compositions, r²SCAN's search was repeated with about twice the starts and paths. Two, of F and Cl in an O's place, found lower starts and hadn't ended. Of the others' 14 lowest barriers, eight stayed within 0.05 eV, and six fell, by 3 to 23%, so a lower hop is often missed. Converged again in cells four times as large, in r²SCAN at the lower cutoff, 13 barriers moved by 0.06 eV (root mean square; 4% of their mean), and one of them by about 20%. Another, which moves 26 atoms, didn't converge there. At the same structures, 94 r²SCAN barriers, none of them O₂'s, differed in VASP by 0.05 eV (root mean square; 4% of their mean), and the oxide ion's by 9%. Against the RPA at the same structures, 131 barriers of F, Cl, N₂ and the oxide ion differed by 8% in r²SCAN, 4% in HSE06, 5% in DD-PBE0 and 14% in HISS (root mean squares, over their mean of 1.3 eV). These defects' prefactors weren't tested, and nor was the harmonic approximation.", "lab_check": "We know of no measured barrier or rate that is surely this defect's, so these values are unchecked.", "cell": {"atoms": "Ga24 Zn48 O84", "side_Å": 12.54, "film's_density_g/cm³": 5.14}, "site": "cell 6, site 126, an O that was chosen at random, apart from its cell's others", "charges": [{"charge": "−1", "start": {"it_is": "a chloride ion", "its_anions": [{"atom": "Cl", "its_metals_(and_how_many_O_each_has)": "Zn at 2.41 Å (3 O), Zn at 2.42 Å (4 O), Zn at 2.47 Å (3 O)", "Bader_charge_e": -0.64}]}, "search": "21 relaxations at neighbouring places, 23 NEBs and 16 saddles, some of which may be the same", "hops": [{"hop": "Cl moves to another place", "its_move_Å": 2.67, "its_metals": {"kept": "none", "lost": "Zn3", "gained": "Ga"}, "saddles_on_the_way": 1, "film's_change": {"furthest_move": "Cl by 2.67 Å", "move_over_0.5_Å": "1 Cl and 1 Ga", "bonds_broken": "1 Ga–O", "bonds_made": "1 Zn–O"}, "saddle": {"its_unstable_mode_moves_most": "Cl", "its_anions": [{"atom": "Cl", "its_metals_(and_how_many_O_each_has)": "Ga at 2.60 Å (4 O)", "Bader_charge_e": -0.73}], "atoms_within_3.5_Å_of_the_moving_Cl_xyz": "Cl 0.00 0.00 0.00; Ga -0.02 -2.57 -0.42; Ga 1.22 -0.49 -2.48; O 1.45 -2.01 -1.49; O -1.79 -2.39 -0.84; O -0.13 3.17 1.00; Ga -1.40 2.34 1.99; Zn 3.02 0.11 1.60; O -3.00 0.33 -1.65; O 2.58 -1.81 1.40; O -0.31 -0.28 -3.44; O -1.09 1.00 3.14; Zn -2.64 2.08 -0.92", "imaginary_wavenumber_cm⁻¹": 91}, "end": {"it_is": "a chloride ion", "its_anions": [{"atom": "Cl", "its_metals_(and_how_many_O_each_has)": "Ga at 2.26 Å (3 O)", "Bader_charge_e": -0.69}]}, "end_over_the_start_eV": {"r²SCAN": 0.19, "HSE06": 0.19, "DD-PBE0": 0.24, "HISS": 0.31, "HSE06, relaxed": 0.17}, "barrier_eV": {"r²SCAN": 0.5, "HSE06": 0.53, "DD-PBE0": 0.6, "HISS": 0.72, "HSE06, relaxed": 0.53}, "barrier's_range_across_methods": {"eV": 0.23, "percent_of_their_mean": 39}, "repeats": [{"method": "r²SCAN in VASP 6.6.1, with its usual PAW potentials (In_d, Ga_d, Zn, O and Cl), at 600 eV and at the same k-point and structures. Where a filled level lies within 0.5 eV of the conduction edge, the lower of a singlet and a triplet is taken. A charged cell's PBEsol start warns of BRMIX, as it begins from neutral atoms.", "barrier_eV": 0.45}], "zero-point_change_eV": -0.06, "rates": {"100 °C": {"prefactor_THz": 100.0, "log10_of_the_rate_per_second": {"r²SCAN": 7.3, "HSE06": 6.8, "DD-PBE0": 5.9, "HISS": 4.3, "HSE06, relaxed": 6.8}, "range_in_decades": 3.1}, "250 °C": {"prefactor_THz": 83.0, "log10_of_the_rate_per_second": {"r²SCAN": 9.1, "HSE06": 8.8, "DD-PBE0": 8.1, "HISS": 7.0, "HSE06, relaxed": 8.8}, "range_in_decades": 2.2}, "400 °C": {"prefactor_THz": 75.0, "log10_of_the_rate_per_second": {"r²SCAN": 10.2, "HSE06": 9.9, "DD-PBE0": 9.4, "HISS": 8.5, "HSE06, relaxed": 9.9}, "range_in_decades": 1.7}}}, {"hop": "Cl moves to another place", "its_move_Å": 3.81, "its_metals": {"kept": "none", "lost": "Zn3", "gained": "GaZn4"}, "saddles_on_the_way": 1, "film's_change": {"furthest_move": "Cl by 3.81 Å", "move_over_0.5_Å": "1 Cl, 6 O and 4 Zn", "bonds_broken": "3 Zn–O", "bonds_made": "1 Ga–O and 5 Zn–O"}, "saddle": {"its_unstable_mode_moves_most": "Cl", "its_anions": [{"atom": "Cl", "its_metals_(and_how_many_O_each_has)": "Zn at 2.37 Å (3 O), Zn at 2.54 Å (4 O), Zn at 2.69 Å (4 O)", "Bader_charge_e": -0.68}], "atoms_within_3.5_Å_of_the_moving_Cl_xyz": "Cl 0.00 0.00 0.00; Zn 0.74 -0.66 2.16; Zn 2.40 -0.76 -0.30; Zn 0.75 2.07 -1.55; O -1.21 2.02 -1.51; O -2.88 -0.08 0.47; Ga -2.49 1.51 -0.31; O 2.47 0.02 1.64; O 2.33 0.78 -1.69; O 0.01 -2.40 1.83; Zn 2.12 1.87 1.34; O 1.94 -2.69 -0.59", "imaginary_wavenumber_cm⁻¹": 46}, "end": {"it_is": "a chloride ion", "its_anions": [{"atom": "Cl", "its_metals_(and_how_many_O_each_has)": "Zn at 2.49 Å (4 O), Ga at 2.59 Å (4 O), Zn at 2.61 Å (4 O), Zn at 2.63 Å (4 O), Zn at 2.65 Å (4 O)", "Bader_charge_e": -0.7}]}, "end_over_the_start_eV": {"r²SCAN": 1.53, "HSE06": 1.61, "DD-PBE0": 1.68, "HISS": 1.92, "HSE06, relaxed": 1.61}, "barrier_eV": {"r²SCAN": 1.72, "HSE06": 1.82, "DD-PBE0": 1.89, "HISS": 2.12, "HSE06, relaxed": 1.82}, "barrier's_range_across_methods": {"eV": 0.4, "percent_of_their_mean": 21}, "zero-point_change_eV": -0.06, "rates": {"100 °C": {"prefactor_THz": 66.0, "log10_of_the_rate_per_second": {"r²SCAN": -9.5, "HSE06": -10.7, "DD-PBE0": -11.7, "HISS": -14.8, "HSE06, relaxed": -10.8}, "range_in_decades": 5.4}, "250 °C": {"prefactor_THz": 49.0, "log10_of_the_rate_per_second": {"r²SCAN": -2.9, "HSE06": -3.8, "DD-PBE0": -4.5, "HISS": -6.8, "HSE06, relaxed": -3.8}, "range_in_decades": 3.8}, "400 °C": {"prefactor_THz": 44.0, "log10_of_the_rate_per_second": {"r²SCAN": 0.7, "HSE06": 0.0, "DD-PBE0": -0.5, "HISS": -2.3, "HSE06, relaxed": 0.0}, "range_in_decades": 3.0}}}], "barriers_of_the_other_hops_that_were_found,_in_r²SCAN_at_the_lower_cutoff_eV": [2.14]}], "note_on_the_runs": "A run of rough relaxations has up to four, with the time of all and the steps of the longest.", "run_times": ["rough r²SCAN relaxations of a search, in our DFT code, 6 runs (157 atoms): 225 to 887 s each on 4 vCPUs (AMD EPYC, Intel Xeon).", "rough r²SCAN bands, with their saddles and descents, in our DFT code, 23 runs (157 atoms): 220 to 6,352 s each on 4 vCPUs (AMD EPYC, AMD EPYC 9755, Intel Xeon).", "r²SCAN saddle search and single point, in our DFT code, 2 runs (157 atoms): 215 to 241 s each on 8 vCPUs (AMD EPYC 9755).", "single points in HSE06, DD-PBE0, HISS, with the search for lower states, in our DFT code, 4 runs (157 atoms): 36 to 40 s each on one H100.", "HSE06 saddle search and single point, in our DFT code, 2 runs (157 atoms): 23 to 30 s each on one H100.", "r²SCAN relaxation and single point, in our DFT code, 2 runs (157 atoms): 194 to 225 s each on 8 vCPUs (AMD EPYC 9755, Intel Xeon 6975P-C).", "HSE06 relaxation and single point, in our DFT code, 2 runs (157 atoms): 24 to 34 s each on one H100.", "the whole cell's rough r²SCAN force constants, by finite differences, in our DFT code, 3 runs (157 atoms): 146 to 154 s each on one H100."]}